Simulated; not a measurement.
{"material": "amorphous Ge₂₈Ga₇Te₆₅", "family": "chalcogenide glasses", "design": {"Ge": 28, "As": 0, "Sb": 0, "Si": 0, "Ga": 7, "chalcogens": {"Te": 100}}, "nominal_atomic_percent": {"Ge": 28, "Ga": 7, "Te": 65.0}, "method": "One small cell of this glass, which a learned potential quenched from the melt. r²SCAN-D3 in the DFT code relaxed the atoms without spin, in a cell whose volume the potential had set, and HSE06 was run on the result. A gap lies between a cell's highest filled and lowest empty levels at Γ. The gap without tail states leaves about four orbitals per hundred atoms out of each band. The formation energy is from the elements' crystals, with no correction. The quench is many orders of magnitude faster than any real melt's, and the glass has no hydrogen or pores, so a deposited film may be denser or lighter. This composition may crystallise or unmix when it is really melted. In tests r²SCAN-D3 lowered the potential's resting cells by 20 to 75 meV/atom, so the potential's structures are approximate.", "check_against_measurements": "None of these values has been checked against measurements.", "atoms_in_the_cell": {"Ga": 6, "Ge": 23, "Te": 53}, "shows_crystalline_order": false, "formation_energy_ev_per_atom": -0.014, "r2scan_gap_ev": 0.545, "r2scan_gap_without_tail_states_ev": 0.968, "hse06_gap_ev": 0.844, "hse06_gap_without_tail_states_ev": 1.295, "relaxation": {"converged": true, "steps": 10, "energy_change_ev": -1.712, "largest_force_left_ev_per_angstrom": 0.035}, "structure_from_the_learned_potential": {"cubic_cell_side_angstrom": 14.03, "positions_angstrom": {"Ga": [[10.131, 7.286, 2.374], [10.74, 7.037, 12.217], [12.777, 5.34, 0.146], [6.391, 13.707, 1.52], [1.305, 1.961, 7.177], [0.307, 2.055, 1.74]], "Ge": [[3.444, 11.139, 13.895], [10.942, 3.872, 5.684], [6.619, 1.939, 12.419], [2.941, 3.659, 10.068], [0.029, 4.3, 11.216], [7.556, 13.12, 9.985], [9.319, 12.999, 13.48], [0.32, 9.349, 4.084], [8.68, 6.607, 5.563], [7.509, 9.302, 8.21], [7.525, 8.593, 4.712], [1.763, 7.723, 11.608], [7.85, 4.762, 4.131], [12.014, 1.492, 7.857], [5.104, 5.144, 12.413], [4.074, 10.851, 10.096], [0.542, 5.207, 3.413], [0.652, 11.841, 11.757], [12.225, 13.102, 4.407], [5.01, 0.79, 8.258], [3.877, 11.794, 3.403], [7.348, 7.145, 0.578], [12.613, 12.266, 1.099]], "Te": [[10.5, 14.008, 1.535], [5.237, 3.333, 8.635], [12.059, 10.513, 3.158], [7.496, 0.161, 7.609], [8.172, 7.634, 12.106], [1.977, 13.991, 12.497], [8.831, 2.477, 4.753], [9.181, 0.68, 11.45], [6.94, 11.98, 13.695], [11.371, 4.454, 12.126], [4.9, 13.405, 10.603], [11.135, 6.956, 4.764], [3.105, 0.158, 6.593], [8.81, 5.114, 1.607], [12.284, 12.639, 11.121], [5.759, 12.14, 5.159], [1.52, 10.792, 9.537], [4.343, 9.731, 1.985], [4.581, 9.36, 12.159], [3.841, 13.982, 2.026], [11.91, 7.824, 0.5], [12.41, 3.878, 2.306], [2.411, 4.357, 7.099], [7.195, 2.071, 0.988], [5.052, 7.645, 5.067], [7.519, 4.426, 11.822], [7.861, 12.935, 3.559], [0.043, 5.587, 6.055], [10.929, 10.982, 12.89], [4.801, 6.473, 0.585], [10.583, 3.602, 8.335], [1.246, 5.595, 13.365], [0.06, 1.312, 9.418], [3.902, 2.853, 12.735], [13.152, 2.008, 5.495], [4.924, 9.679, 7.927], [0.843, 10.205, 13.785], [8.454, 10.65, 10.246], [1.319, 7.545, 2.452], [5.278, 4.997, 4.248], [13.144, 12.072, 6.748], [0.237, 8.403, 6.531], [13.928, 1.652, 13.2], [8.243, 9.166, 2.199], [0.407, 13.66, 2.793], [11.92, 8.428, 10.342], [8.754, 10.383, 6.192], [3.846, 6.273, 10.376], [13.966, 6.693, 9.704], [2.286, 3.361, 2.828], [10.719, 13.264, 7.535], [8.29, 6.759, 8.16], [1.933, 11.212, 5.031]]}}, "structure_relaxed_by_dft": {"cubic_cell_side_angstrom": 14.03, "positions_angstrom": {"Ga": [[10.2, 7.361, 2.327], [10.742, 7.048, 12.247], [12.867, 5.384, 0.223], [6.356, 13.707, 1.507], [1.415, 1.913, 7.449], [0.281, 2.05, 1.825]], "Ge": [[3.453, 11.256, 13.665], [11.043, 4.016, 5.52], [6.609, 1.794, 12.33], [2.897, 3.45, 10.408], [14.004, 4.251, 11.256], [7.662, 13.031, 9.895], [9.339, 12.947, 13.435], [0.33, 9.326, 4.136], [8.683, 6.68, 5.512], [7.412, 9.342, 8.029], [7.548, 8.599, 4.553], [1.719, 7.653, 11.674], [7.81, 4.794, 4.233], [11.968, 1.805, 7.87], [5.153, 5.035, 12.503], [4.301, 10.85, 10.109], [0.573, 5.216, 3.537], [0.663, 11.965, 11.71], [12.063, 13.074, 4.393], [4.952, 0.586, 8.371], [3.753, 11.784, 3.288], [7.392, 7.072, 0.62], [12.698, 12.406, 0.997]], "Te": [[10.376, 13.944, 1.565], [5.04, 3.182, 8.668], [12.148, 10.587, 3.132], [7.373, 0.025, 7.526], [8.241, 7.848, 12.331], [1.876, 0.184, 12.406], [8.785, 2.507, 4.641], [9.232, 0.566, 11.343], [6.92, 11.97, 13.539], [11.371, 4.444, 12.257], [5.155, 13.44, 10.868], [11.099, 7.22, 4.757], [3.013, 13.968, 6.839], [8.833, 5.153, 1.69], [12.319, 12.54, 10.844], [5.685, 11.701, 5.0], [1.755, 11.042, 9.535], [4.113, 9.779, 1.721], [4.641, 9.292, 12.13], [3.786, 13.988, 1.952], [11.99, 7.851, 0.495], [12.454, 3.972, 2.422], [2.632, 4.259, 7.245], [7.275, 1.993, 0.84], [5.077, 7.94, 4.796], [7.506, 4.292, 11.724], [7.796, 12.776, 3.491], [14.024, 5.375, 6.154], [10.925, 10.97, 12.652], [4.897, 6.468, 0.646], [10.532, 3.915, 8.206], [1.313, 5.472, 13.476], [13.892, 1.449, 9.577], [3.944, 2.795, 12.919], [13.451, 2.117, 5.654], [4.798, 9.58, 7.897], [0.869, 10.342, 13.691], [8.572, 10.566, 10.043], [1.455, 7.514, 2.6], [5.283, 5.096, 4.54], [13.246, 12.412, 6.724], [0.047, 8.299, 6.533], [13.735, 1.621, 13.307], [8.205, 9.211, 2.035], [0.264, 13.678, 2.88], [11.849, 8.364, 10.298], [8.746, 10.363, 6.048], [3.777, 6.07, 10.485], [13.934, 6.639, 9.716], [2.287, 3.343, 2.943], [10.802, 13.512, 7.588], [8.064, 6.759, 8.02], [2.018, 11.05, 5.124]]}}, "run_times": ["a learned potential's quench at 0.5 K/ps in LAMMPS, 4 melts to a run, 4 runs (400 atoms): 5,594 to 6,719 s each on 4 vCPUs (AMD EPYC).", "a learned potential's quench of 6 small cells in LAMMPS (80 atoms): 360 s on 4 vCPUs (AMD EPYC).", "r²SCAN-D3 relaxation, 6 runs (79 to 83 atoms): 107 to 423 s each on 16 vCPUs (AMD EPYC, Intel Xeon).", "r²SCAN-D3 single point, 6 runs (79 to 83 atoms): 11 to 29 s each on 16 vCPUs (AMD EPYC, Intel Xeon).", "HSE06 single point, 6 runs (79 to 83 atoms): 29 to 108 s each on 16 vCPUs (AMD EPYC, Intel Xeon)."]}